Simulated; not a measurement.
{"material": "C2/m Ni₃Sn₄(001) on Fm-3m RbCl(100)", "family": "metals on semiconductors and insulators", "design": {"substrate": "RbCl", "film": "Ni3Sn4", "fit": 1}, "method": "One abrupt interface between two stoichiometric slabs in vacuum, at 0 K, with the film strained to the substrate. Indices are on the axes of each space group's standard setting. Each crystal was relaxed beforehand in r²SCAN+rVV10 in VASP. The learned potential PET-MAD ranked its faces and endings, and with D3 chose the arrangement, and but for magnetic metals and some other magnets set the film's thinning and inner displacements and each slab's far face, which DFT holds as they are. r²SCAN+rVV10 in our DFT code (PAW, 480 eV, dipole correction) relaxed up to 6 Å on each side of the interface, and the same atoms of each slab alone, for up to three pairs of endings. The values are those of the pair with the highest work of separation less the cost of its two cuts, which is the potential's less what the bare slabs gain in DFT. Band edges are those of the unstrained bulk crystals in HSE06, plus any spin–orbit shift from r²SCAN in VASP, lined up by the atoms' potentials in each slab's middle, and followed to the interface along any field there.", "check_against_measurements": {"summary": "The barriers were compared with published measurements on 249 pairs, whatever face was measured and with a pair's two barriers related by its measured gap, and were 0.45 eV off for electrons and 0.53 for holes (root mean square), with the largest misses on wide gaps. Their differences between two substrates under one metal beat predicting none, though for electrons only narrowly without the gaps of over 5 eV, but those between two metals on one substrate didn't: they were 0.44 eV off against 0.38, though 70% of those measured at 0.2 eV or more had the right sign. The works were compared with those of 62 pairs, mostly from liquid drops on ceramics or glass and then raised by 28% (the median by which the solid metals' calculated surface energies exceed their liquids' measured surface tensions), and were 0.76 J/m² too high on average, most of all on nitrides, SiC and diamond, and their differences were worse than predicting none (1.04 against 0.54 J/m²). The dipole is unchecked. Where two metals' barriers were calculated to differ by 0.65 eV or more, the measured difference was typically a third of that, so a ranking of metals is the calculation's, and may not hold in real contacts. The 25 electron barriers that were calculated at 0.6 eV or less, with 1.5 eV or more for holes, were 0.5 eV too low on average. About a fifth of the library was added after this comparison: most of its magnets, ordered alloys and semimetals, every crystal of over 24 atoms, and those with Pr, Nd or a noble gas. Eleven electron barriers with those metals, seven of them Cr's, were then 0.77 eV off, or 0.43 without Cr on BN, which was 2.2 eV too low. Three more were stopped unfinished.", "properties": {"electron barrier": {"bar": "missed, with an error in a change of substrate of 0.63 eV, against a bar of 0.40 and 1.31 for predicting no change", "least_change_taken_as_resolved": "0.65 eV"}, "hole barrier": {"bar": "missed, with an error in a change of substrate of 0.80 eV, against a bar of 0.40 and 1.71 for predicting no change", "least_change_taken_as_resolved": "0.8 eV"}}, "failed": {"a barrier's change between two metals on one substrate": "an error of 0.44 eV, against a bar of 0.40 and 0.38 for predicting no change", "work of separation": "an error in a change of 1.04 J/m², against a bar of 0.45 and 0.54 for predicting no change"}}, "known_limit": "Against measurements of liquid metals on crystals with a gap, this method's works of separation did worse than predicting no change. They are those of ideal, clean faces, and can be many times the measured ones, above all on diamond, SiC and nitrides. Our DFT code often warns that a k-mesh, which is shifted off Γ, lacks the crystal's symmetry. For 107 bulk crystals with that warning, the HSE06 gaps were within 0.1 eV of VASP's. Its effect on the slabs is untested.", "warnings": ["Nothing tests how far the two crystals would react in time, or whether this interface could be grown. Other faces, endings or oxygen contents can give very different values."], "substrate": {"formula": "RbCl", "space_group": "Fm-3m", "lattice_lengths_A": [6.553, 6.553, 6.553], "face": "(100)", "cells_in_the_ending": 1, "outer_planes_before_relaxing": "RbCl, RbCl at 3.3 Å", "on_the_relaxed_bare_face": "each element's outermost atom lies at a depth of 0.0 Å for Cl and 0.0 Å for Rb", "hse06_gap_eV": 6.29, "r2scan_rvv10_gap_without_spin_orbit_coupling_eV": 5.52, "spin_orbit_coupling_included": true, "bare_ionisation_energy_eV": 6.95, "bare_electron_affinity_eV": 0.66}, "film": {"formula": "Ni3Sn4", "space_group": "C2/m", "lattice_lengths_A": [12.135, 4.041, 5.201], "face": "(001)", "cells_in_the_ending": 1, "outer_planes_before_relaxing": "NiSn, Sn at 0.7 Å, Ni at 1.7 Å, Sn at 2.6 Å", "on_the_relaxed_bare_face": "each element's outermost atom lies at a depth of 0.0 Å for Sn and 0.1 Å for Ni", "note": "The lattice lengths are the unstrained crystal's, and the bare levels the strained film's.", "bare_work_function_eV": 4.41}, "fit": "5 cells of Ni₃Sn₄(001) on 6 of RbCl(100), with [1-10] along [001], in 128.8 Å² and 177 atoms; the film is strained by +2.6% and +2.5% in the plane and −1.8% along its normal", "values": {"electron_barrier_eV": 2.54, "hole_barrier_eV": 3.75, "work_of_separation_J_per_m2": 0.27, "shortest_distance_across_A": 2.53, "interface_dipole_eV": 1.21}, "standard_errors": {}, "definitions": {"electron_barrier_eV": "The substrate's conduction edge less the Fermi level.", "hole_barrier_eV": "The Fermi level less the substrate's valence edge.", "work_of_separation_J_per_m2": "The energy to part the interface into two relaxed slabs, with the film still strained.", "shortest_distance_across_A": "The shortest distance between an atom of the substrate and one of the film.", "interface_dipole_eV": "How far joining raises the film's levels against the substrate's, from where a common vacuum level puts them."}, "search": ["the learned potential PET-MAD, with D3's dispersion, relaxed 32 placings, and has a work of separation of 0.32 J/m² for this one", "RbCl ends, before relaxing and in one cell of its face, in RbCl, RbCl at 3.3 Å", "Ni₃Sn₄ ends, before relaxing and in one cell of its face, in NiSn, Sn at 0.7 Å, Ni at 1.7 Å, Sn at 2.6 Å"], "other_endings": [], "bonding": "shortest distance across 2.53 Å (Ni–Cl, the film's atom first); contacts within 1.17 times their covalent radii and 0.7 Å of both atoms' shortest: Ni–Cl 1.6 per nm² at 2.53–2.56 Å, Ni–Rb 2.3 per nm² at 3.34–3.82 Å, Sn–Rb 7.8 per nm² at 3.53–4.13 Å", "structure": {"cell_A": [[4.634, 4.634, 0.0], [-13.902, 13.902, 0.0], [0.0, 0.0, 46.08]], "symbols": "Rb Cl Rb Cl Rb Cl Rb Cl Rb Cl Rb Cl Rb Cl Rb Cl Rb Cl Rb Cl Rb Cl Rb Cl Rb Cl Rb Cl Rb Cl Rb Cl Rb Cl Rb Cl Rb Cl Rb Cl Rb Cl Rb Cl Rb Cl Rb Cl Rb Cl Rb Cl Rb Cl Rb Cl Rb Cl Rb Cl Rb Cl Rb Cl Rb Cl Rb Cl Rb Cl Rb Cl Ni Sn Sn Ni Sn Sn Ni Ni Sn Sn Ni Sn Sn Ni Ni Sn Sn Ni Sn Sn Ni Ni Sn Sn Ni Sn Sn Ni Ni Sn Sn Ni Sn Sn Ni Ni Sn Sn Ni Sn Sn Ni Ni Sn Sn Ni Sn Sn Ni Ni Sn Sn Ni Sn Sn Ni Ni Sn Sn Ni Sn Sn Ni Ni Sn Sn Ni Sn Sn Ni Ni Sn Sn Ni Sn Sn Ni Ni Sn Sn Ni Sn Sn Ni Ni Sn Sn Ni Sn Sn Ni Ni Sn Sn Ni Sn Sn Ni Ni Sn Sn Ni Sn Sn Ni", "substrate_atoms": 72, "positions_from_the_learned_potential_A": [[-6.95, 11.59, 6.89], [-4.64, 13.91, 6.89], [-9.26, 9.28, 10.15], [-6.95, 11.59, 10.14], [-6.95, 11.58, 13.43], [-9.27, 9.27, 13.43], [-9.27, 9.27, 16.71], [-6.95, 11.58, 16.71], [-6.96, 11.48, 20.05], [-4.68, 13.84, 20.09], [-4.78, 13.71, 23.41], [-6.8, 11.04, 23.87], [-11.59, 11.59, 6.89], [-9.27, 13.91, 6.89], [-9.26, 13.91, 10.15], [-11.58, 11.59, 10.14], [-11.58, 11.58, 13.43], [-9.27, 13.9, 13.43], [-9.27, 13.9, 16.71], [-11.58, 11.58, 16.71], [-11.59, 11.6, 19.95], [-9.19, 13.84, 20.02], [-9.13, 13.87, 23.26], [-11.45, 11.57, 23.17], [-2.32, 6.95, 6.89], [-0.0, 9.27, 6.89], [-4.63, 4.64, 10.15], [-2.31, 6.96, 10.14], [-2.32, 6.95, 13.43], [-4.63, 4.63, 13.43], [-4.63, 4.63, 16.71], [-2.32, 6.95, 16.71], [-2.23, 6.98, 19.91], [-4.56, 4.66, 19.93], [-4.53, 4.93, 23.09], [-2.02, 7.04, 23.1], [-6.95, 6.95, 6.89], [-4.64, 9.27, 6.89], [-4.63, 9.28, 10.15], [-6.95, 6.96, 10.14], [-6.95, 6.95, 13.43], [-4.63, 9.27, 13.43], [-4.63, 9.27, 16.71], [-2.32, 11.58, 16.71], [-2.33, 11.55, 19.94], [-4.64, 9.21, 19.98], [-4.5, 9.0, 23.21], [-2.45, 11.54, 23.17], [2.31, 2.32, 6.89], [4.63, 4.64, 6.89], [-13.89, 13.91, 10.15], [2.32, 2.32, 10.14], [2.32, 2.32, 13.43], [0.0, 0.0, 13.43], [0.0, 0.0, 16.71], [2.32, 2.32, 16.71], [-11.54, 16.16, 19.96], [4.6, 4.64, 20.07], [-9.22, 18.45, 23.38], [-11.57, 16.12, 23.18], [-2.32, 2.32, 6.89], [-0.0, 4.64, 6.89], [0.01, 4.64, 10.15], [-2.31, 2.32, 10.14], [-2.32, 2.32, 13.43], [0.0, 4.63, 13.43], [0.0, 4.63, 16.71], [-2.32, 2.32, 16.71], [-2.31, 2.32, 20.01], [0.04, 4.61, 20.04], [0.0, 4.6, 23.29], [-2.51, 2.58, 23.87], [0.13, 6.84, 39.15], [-4.04, 4.76, 39.19], [-0.39, 4.27, 38.77], [-2.51, 3.21, 37.77], [-0.05, 6.75, 36.73], [-2.99, 5.29, 36.23], [-0.56, 4.18, 36.06], [-1.11, 6.23, 34.46], [-0.5, 8.85, 34.35], [-1.62, 3.65, 33.73], [0.88, 7.2, 32.8], [-1.26, 6.12, 31.87], [-4.24, 4.62, 31.25], [-1.77, 3.54, 31.14], [-2.31, 5.58, 29.53], [0.12, 4.5, 29.41], [-2.77, 3.05, 28.72], [-0.34, 6.58, 27.84], [-2.45, 5.55, 26.8], [-0.66, 8.7, 26.47], [-2.9, 2.93, 26.19], [-1.73, 10.55, 39.15], [-5.89, 8.47, 39.19], [-2.24, 7.97, 38.77], [-4.36, 6.92, 37.77], [-1.9, 10.46, 36.73], [-4.84, 8.99, 36.23], [-2.42, 7.89, 36.06], [-2.96, 9.94, 34.46], [-6.98, 7.93, 34.35], [-3.48, 7.36, 33.73], [-5.61, 6.27, 32.8], [-3.11, 9.82, 31.87], [-6.09, 8.33, 31.25], [-3.63, 7.25, 31.14], [-4.17, 9.31, 29.52], [-1.73, 8.2, 29.39], [-4.67, 6.72, 28.89], [-2.2, 10.3, 27.83], [-4.28, 9.18, 26.87], [-7.09, 7.82, 26.39], [-4.83, 6.6, 26.47], [-8.21, 9.62, 39.15], [-7.75, 12.18, 39.19], [-4.1, 11.68, 38.77], [-6.21, 10.62, 37.77], [-8.39, 9.53, 36.73], [-6.7, 12.7, 36.23], [-4.27, 11.6, 36.06], [-4.82, 13.65, 34.46], [-8.84, 11.63, 34.35], [-5.33, 11.06, 33.73], [-7.46, 9.98, 32.8], [-4.97, 13.53, 31.87], [-7.95, 12.04, 31.25], [-5.48, 10.95, 31.14], [-6.02, 12.99, 29.53], [-3.59, 11.93, 29.36], [-6.5, 10.45, 28.72], [-8.69, 9.35, 27.75], [-6.27, 13.02, 26.88], [-9.13, 11.52, 26.44], [-6.75, 10.43, 26.2], [-10.07, 13.33, 39.15], [-9.6, 15.88, 39.19], [-10.59, 10.75, 38.77], [-8.07, 14.33, 37.77], [-10.24, 13.24, 36.73], [-8.55, 16.41, 36.23], [-6.12, 15.3, 36.06], [-11.3, 12.72, 34.46], [-10.69, 15.34, 34.35], [-7.18, 14.77, 33.73], [-9.32, 13.69, 32.8], [-11.45, 12.61, 31.87], [-9.8, 15.74, 31.25], [-7.33, 14.66, 31.14], [-7.87, 16.7, 29.54], [-10.07, 10.95, 29.38], [-8.42, 14.13, 28.91], [-10.61, 13.05, 27.87], [-8.06, 16.6, 26.83], [-10.9, 15.23, 26.43], [-8.64, 14.03, 26.49], [1.98, 3.14, 39.15], [2.45, 5.69, 39.19], [-12.44, 14.46, 38.77], [3.98, 4.14, 37.77], [1.8, 3.05, 36.73], [-1.13, 1.58, 36.23], [-12.61, 14.38, 36.06], [0.74, 2.52, 34.46], [1.36, 5.14, 34.35], [-13.67, 13.84, 33.73], [2.73, 3.49, 32.8], [0.59, 2.41, 31.87], [2.25, 5.55, 31.25], [-9.19, 18.37, 31.14], [-0.47, 1.89, 29.54], [-11.95, 14.67, 29.41], [3.67, 3.92, 28.92], [1.51, 2.84, 27.89], [-0.55, 1.74, 26.87], [1.21, 5.01, 26.57], [3.49, 3.86, 26.5]], "relaxed_positions_A": [[-6.95, 11.59, 6.89], [-4.64, 13.91, 6.89], [-9.26, 9.28, 10.15], [-6.95, 11.59, 10.14], [-6.95, 11.58, 13.43], [-9.27, 9.27, 13.43], [-9.27, 9.27, 16.71], [-6.95, 11.58, 16.71], [-6.96, 11.47, 20.09], [-4.68, 13.84, 20.05], [-4.75, 13.72, 23.42], [-6.83, 11.08, 23.77], [-11.59, 11.59, 6.89], [-9.27, 13.91, 6.89], [-9.26, 13.91, 10.15], [-11.58, 11.59, 10.14], [-11.58, 11.58, 13.43], [-9.27, 13.9, 13.43], [-9.27, 13.9, 16.71], [-11.58, 11.58, 16.71], [-11.58, 11.59, 19.97], [-9.2, 13.84, 19.96], [-9.17, 13.88, 23.22], [-11.48, 11.56, 23.12], [-2.32, 6.95, 6.89], [-0.0, 9.27, 6.89], [-4.63, 4.64, 10.15], [-2.31, 6.96, 10.14], [-2.32, 6.95, 13.43], [-4.63, 4.63, 13.43], [-4.63, 4.63, 16.71], [-2.32, 6.95, 16.71], [-2.24, 6.98, 19.92], [-4.56, 4.67, 19.9], [-4.52, 4.9, 23.09], [-2.03, 7.03, 23.06], [-6.95, 6.95, 6.89], [-4.64, 9.27, 6.89], [-4.63, 9.28, 10.15], [-6.95, 6.96, 10.14], [-6.95, 6.95, 13.43], [-4.63, 9.27, 13.43], [-4.63, 9.27, 16.71], [-2.32, 11.58, 16.71], [-2.34, 11.55, 19.95], [-4.64, 9.22, 19.95], [-4.49, 9.03, 23.23], [-2.41, 11.54, 23.13], [2.31, 2.32, 6.89], [4.63, 4.64, 6.89], [-13.89, 13.91, 10.15], [2.32, 2.32, 10.14], [2.32, 2.32, 13.43], [0.0, 0.0, 13.43], [0.0, 0.0, 16.71], [2.32, 2.32, 16.71], [-11.55, 16.16, 19.96], [4.61, 4.64, 20.01], [-9.21, 18.46, 23.36], [-11.58, 16.17, 23.12], [-2.32, 2.32, 6.89], [-0.0, 4.64, 6.89], [0.01, 4.64, 10.15], [-2.31, 2.32, 10.14], [-2.32, 2.32, 13.43], [0.0, 4.63, 13.43], [0.0, 4.63, 16.71], [-2.32, 2.32, 16.71], [-2.32, 2.31, 20.07], [0.03, 4.6, 19.99], [-0.01, 4.59, 23.25], [-2.5, 2.53, 23.77], [0.14, 6.85, 39.17], [-4.03, 4.77, 39.21], [-0.38, 4.27, 38.79], [-2.49, 3.21, 37.79], [-0.04, 6.76, 36.74], [-2.98, 5.29, 36.25], [-0.55, 4.19, 36.08], [-1.1, 6.24, 34.48], [-0.48, 8.86, 34.36], [-1.61, 3.65, 33.74], [0.89, 7.2, 32.81], [-1.25, 6.12, 31.89], [-4.23, 4.63, 31.26], [-1.76, 3.54, 31.15], [-2.29, 5.59, 29.53], [0.14, 4.52, 29.42], [-2.77, 3.06, 28.75], [-0.32, 6.59, 27.85], [-2.45, 5.56, 26.83], [-0.69, 8.71, 26.48], [-2.95, 2.93, 26.23], [-1.71, 10.55, 39.17], [-5.88, 8.47, 39.21], [-2.23, 7.98, 38.79], [-4.35, 6.92, 37.79], [-1.89, 10.47, 36.74], [-4.83, 9.0, 36.25], [-2.4, 7.89, 36.08], [-2.95, 9.94, 34.48], [-6.97, 7.93, 34.36], [-3.47, 7.36, 33.74], [-5.6, 6.28, 32.81], [-3.1, 9.83, 31.89], [-6.08, 8.33, 31.26], [-3.61, 7.25, 31.15], [-4.16, 9.33, 29.52], [-1.72, 8.2, 29.4], [-4.66, 6.72, 28.9], [-2.2, 10.3, 27.87], [-4.29, 9.19, 26.88], [-7.13, 7.8, 26.42], [-4.85, 6.61, 26.49], [-8.2, 9.63, 39.17], [-7.73, 12.18, 39.21], [-4.09, 11.68, 38.79], [-6.2, 10.63, 37.79], [-8.38, 9.54, 36.74], [-6.68, 12.7, 36.25], [-4.26, 11.6, 36.08], [-4.8, 13.65, 34.48], [-8.83, 11.64, 34.36], [-5.32, 11.07, 33.74], [-7.45, 9.98, 32.81], [-4.95, 13.54, 31.89], [-7.94, 12.04, 31.26], [-5.47, 10.96, 31.15], [-6.01, 13.0, 29.53], [-3.58, 11.94, 29.39], [-6.5, 10.46, 28.75], [-8.69, 9.36, 27.79], [-6.26, 13.02, 26.89], [-9.12, 11.52, 26.45], [-6.74, 10.4, 26.23], [-10.05, 13.34, 39.17], [-9.59, 15.89, 39.21], [-10.57, 10.76, 38.79], [-8.05, 14.34, 37.79], [-10.23, 13.25, 36.74], [-8.54, 16.41, 36.25], [-6.11, 15.31, 36.08], [-11.29, 12.72, 34.48], [-10.68, 15.34, 34.36], [-7.17, 14.78, 33.74], [-9.31, 13.69, 32.81], [-11.44, 12.61, 31.89], [-9.79, 15.75, 31.26], [-7.32, 14.66, 31.15], [-7.85, 16.71, 29.55], [-10.06, 10.96, 29.4], [-8.42, 14.14, 28.93], [-10.6, 13.06, 27.91], [-8.06, 16.6, 26.87], [-10.93, 15.21, 26.46], [-8.64, 14.04, 26.52], [1.99, 3.14, 39.17], [2.46, 5.69, 39.21], [-12.43, 14.47, 38.79], [3.99, 4.14, 37.79], [1.82, 3.05, 36.74], [-1.12, 1.58, 36.25], [-12.6, 14.38, 36.08], [0.76, 2.53, 34.48], [1.37, 5.15, 34.36], [-13.66, 13.85, 33.74], [2.74, 3.5, 32.81], [0.61, 2.41, 31.89], [2.26, 5.55, 31.26], [-9.17, 18.37, 31.15], [-0.46, 1.91, 29.54], [-11.95, 14.68, 29.43], [3.67, 3.93, 28.93], [1.52, 2.84, 27.92], [-0.56, 1.75, 26.88], [1.19, 5.0, 26.55], [3.47, 3.85, 26.52]], "largest_force_eV_per_A": 0.077}, "run_times": ["structure search with the learned potential PET-MAD and D3 (177 atoms): 207 s on 16 vCPUs (AMD EPYC).", "r²SCAN+rVV10 potentials and edges of a bulk crystal in our DFT code (2 atoms): 4 s on 16 vCPUs (AMD EPYC).", "HSE06 band edges of a bulk crystal in our DFT code (2 atoms): 5 s on 16 vCPUs (AMD EPYC).", "r²SCAN+rVV10 relaxation of a slab in our DFT code (177 atoms): 593 s on 60 vCPUs (Intel Xeon).", "r²SCAN+rVV10 single point of a slab in our DFT code (177 atoms): 519 s on 60 vCPUs (Intel Xeon).", "r²SCAN+rVV10 relaxation of a slab in our DFT code, 2 runs (72 to 105 atoms): 105 to 509 s each on 16 vCPUs (Intel Xeon).", "r²SCAN+rVV10 single point of a slab in our DFT code, 2 runs (72 to 105 atoms): 147 to 394 s each on 16 vCPUs (Intel Xeon)."]}